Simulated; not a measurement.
{"material": "F-43m GaSb(111)A on I222 Ag₂BaSnSe₄(010)", "family": "junctions of semiconductors and insulators", "design": {"substrate": "Ag2BaSnSe4", "film": "GaSb", "fit": 1}, "method": "One abrupt interface between two stoichiometric slabs in vacuum, at 0 K, with the film strained to the substrate. Indices are on the axes of each space group's standard setting. Each crystal was relaxed beforehand in r²SCAN+rVV10 in VASP. The learned potential PET-MAD ranked its faces and endings, and with D3 chose the arrangement, and but for magnetic metals and some other magnets set the film's thinning and inner displacements and each slab's far face, which DFT holds as they are. r²SCAN+rVV10 in our DFT code (PAW, 480 eV, dipole correction) relaxed up to 6 Å on each side of the interface, and the same atoms of each slab alone, for up to three pairs of endings. The values are those of the pair with the highest work of separation less the cost of its two cuts, which is the potential's less what the bare slabs gain in DFT. Band edges are those of the unstrained bulk crystals in HSE06, plus any spin–orbit shift from r²SCAN in VASP, lined up by the atoms' potentials in each slab's middle, and followed to the interface along any field there.", "check_against_measurements": {"summary": "The valence offsets were compared with published measurements on 103 pairs, whatever face was measured, and the conduction offsets on 40, many of them derived from measured gaps. They were 0.91 and 0.93 eV off (root mean square). Half of the valence offsets were within 0.38 eV, but 19 missed by over 1 eV, and the worst by 3.9 eV. Sorted afterwards, those with a face that is said to be made neutral by a partly filled plane, or with a warning of a field, did no better than predicting no change, and those with a gap of over 6 eV were about 1.2 eV off. The work and the dipole are unchecked. About a fifth of the library was added after this comparison: most of its magnets, ordered alloys and semimetals, every crystal of over 24 atoms, and those with Pr, Nd or a noble gas.", "properties": {"valence offset": {"bar": "missed, with a mean error in a change of 0.92 eV, against a bar of 0.35 and 1.76 for predicting no change", "least_change_taken_as_resolved": "0.95 eV"}, "conduction offset": {"bar": "missed, with a mean error in a change of 0.70 eV, against a bar of 0.35 and 1.42 for predicting no change", "least_change_taken_as_resolved": "0.95 eV"}}}, "known_limit": "Our DFT code often warns that a k-mesh, which is shifted off Γ, lacks the crystal's symmetry. For 107 bulk crystals with that warning, the HSE06 gaps were within 0.1 eV of VASP's. Its effect on the slabs is untested.", "warnings": ["Nothing tests how far the two crystals would react in time, or whether this interface could be grown. Other faces, endings or oxygen contents can give very different values."], "caution": "Some of these results are doubtful; see the notes after them.", "substrate": {"formula": "Ag2BaSnSe4", "space_group": "I222", "lattice_lengths_A": [7.139, 7.479, 8.349], "face": "(010)", "cells_in_the_ending": 1, "outer_planes_before_relaxing": "Se₂, Ag₂BaSn at 1.5 Å, Se₂ at 3.0 Å", "on_the_relaxed_bare_face": "each element's outermost atom lies at a depth of 0.0 Å for Se, 1.4 Å for Sn, 1.6 Å for Ag and 1.7 Å for Ba", "hse06_gap_eV": 0.87, "r2scan_rvv10_gap_without_spin_orbit_coupling_eV": 0.39, "spin_orbit_coupling_included": true, "bare_ionisation_energy_eV": 5.06, "bare_electron_affinity_eV": 4.19}, "film": {"formula": "GaSb", "space_group": "F-43m", "lattice_lengths_A": [6.11, 6.11, 6.11], "face": "(111)A", "cells_in_the_ending": 4, "outer_planes_before_relaxing": "Sb, Ga₄ at 2.6 Å", "on_the_relaxed_bare_face": "each element's outermost atom lies at a depth of 0.0 Å for Sb and 1.9 Å for Ga", "note": "The lattice lengths are the unstrained crystal's, and the bare levels the strained film's.", "hse06_gap_eV": 0.61, "r2scan_rvv10_gap_without_spin_orbit_coupling_eV": 0.49, "spin_orbit_coupling_included": true, "bare_ionisation_energy_eV": 4.55, "bare_electron_affinity_eV": 3.93}, "fit": "8 cells of GaSb(111)A on 2 of Ag₂BaSnSe₄(010), with [10-1] along [001], in 119.2 Å² and 208 atoms; the film is strained by −3.4% and −4.6% in the plane and +2.2% along its normal", "values": {"valence_offset_eV": 0.02, "conduction_offset_eV": -0.24, "work_of_separation_J_per_m2": 0.76, "shortest_distance_across_A": 2.4, "interface_dipole_eV": -0.5, "alignment": "between types I and II, as the two valence edges are nearly level"}, "standard_errors": {}, "definitions": {"valence_offset_eV": "The film's valence edge less the substrate's.", "conduction_offset_eV": "The film's conduction edge less the substrate's.", "work_of_separation_J_per_m2": "The energy to part the interface into two relaxed slabs, with the film still strained.", "shortest_distance_across_A": "The shortest distance between an atom of the substrate and one of the film.", "interface_dipole_eV": "How far joining raises the film's levels against the substrate's, from where a common vacuum level puts them."}, "search": ["the learned potential PET-MAD, with D3's dispersion, relaxed 32 placings of 2 pairs of endings, and has a work of separation of 0.74 J/m² for this one", "Ag₂BaSnSe₄ ends, before relaxing and in one cell of its face, in Se₂, Ag₂BaSn at 1.5 Å, Se₂ at 3.0 Å", "GaSb(111)A is made neutral by a partly filled outer plane, and ends, before relaxing and in 4 cells of its face, in Sb, Ga₄ at 2.6 Å"], "other_endings": ["in the same DFT with GaSb ending in Ga₃, Sb₄ at 0.9 Å, which ranks 0.15 J/m² behind: valence offset −0.03 eV, conduction offset −0.29 eV, dipole −1.01 eV and work of separation 0.41 J/m², with a bare ionisation energy of 4.08 eV for GaSb and Ga–Se nearest across (its joined cell's furthest atom, of Se, moved 1.87 Å; less sure, for a field in a slab, next to no gap in the joined cell, states deep in a bare slab's gap, a rearranged joined cell and the start of a reaction or of mixing)"], "bonding": "shortest distance across 2.40 Å (Ga–Se, the film's atom first); contacts within 1.17 times their covalent radii and 0.7 Å of both atoms' shortest: Ga–Se 3.4 per nm² at 2.40–2.51 Å, Ga–Ag 0.8 per nm² at 2.50 Å, Sb–Se 0.8 per nm² at 2.62 Å, Sb–Ag 2.5 per nm² at 2.71–2.84 Å, Sb–Sn 0.8 per nm² at 2.81 Å", "structure": {"cell_A": [[0.0, 8.349, 0.0], [-14.278, 0.0, 0.0], [0.0, 0.0, 60.48]], "symbols": "Se Se Ag Ag Ba Sn Se Se Se Se Ag Ag Ba Sn Se Se Se Se Ag Ag Ba Sn Se Se Se Se Ag Ag Ba Sn Se Se Se Se Ag Ag Ba Sn Se Se Se Se Ag Ag Ba Sn Se Se Se Se Ag Ag Ba Sn Se Se Se Se Ag Ag Ba Sn Se Se Se Se Ag Ag Ba Sn Se Se Se Se Ag Ag Ba Sn Se Se Se Se Ag Ag Ba Sn Se Se Se Se Ag Ag Ba Sn Se Se Sb Sb Sb Ga Ga Ga Ga Sb Sb Sb Sb Ga Ga Ga Ga Sb Sb Sb Sb Ga Ga Ga Ga Sb Sb Sb Sb Ga Ga Ga Ga Sb Sb Sb Sb Ga Ga Ga Ga Sb Sb Sb Sb Ga Ga Ga Ga Sb Sb Sb Sb Ga Ga Ga Ga Sb Sb Sb Sb Ga Ga Ga Ga Sb Sb Sb Sb Ga Ga Ga Ga Sb Sb Sb Sb Ga Ga Ga Ga Sb Sb Sb Sb Ga Ga Ga Ga Sb Sb Sb Sb Ga Ga Ga Ga Sb Sb Sb Sb Ga Ga Ga Ga Sb Sb Sb Sb Ga Ga Ga Ga Sb", "substrate_atoms": 96, "positions_from_the_learned_potential_A": [[-5.74, 6.73, 6.72], [-1.39, 1.61, 6.71], [-3.4, 1.45, 8.25], [-3.73, 6.89, 8.25], [-7.14, 4.17, 8.36], [-7.13, 0.0, 8.07], [-1.54, 6.92, 9.58], [-5.59, 1.43, 9.57], [-2.1, 2.71, 10.53], [-5.04, 5.64, 10.53], [-7.14, 5.67, 11.99], [-7.14, 2.68, 11.99], [-3.57, 0.0, 11.99], [-3.57, 4.17, 11.99], [-5.03, 2.72, 13.47], [-2.1, 5.63, 13.47], [-5.67, 6.9, 14.25], [-1.46, 1.45, 14.25], [-3.57, 1.49, 15.73], [-3.57, 6.86, 15.73], [-7.14, 4.17, 15.73], [-7.14, 0.0, 15.73], [-1.46, 6.9, 17.2], [-5.67, 1.45, 17.2], [-2.1, 2.72, 17.99], [-5.03, 5.63, 17.99], [-7.14, 5.67, 19.47], [-7.14, 2.68, 19.47], [-3.57, 0.0, 19.47], [-3.57, 4.17, 19.47], [-5.03, 2.72, 20.94], [-2.1, 5.63, 20.94], [-5.67, 6.9, 21.73], [-1.46, 1.45, 21.73], [-3.63, 1.47, 23.14], [-3.57, 6.81, 23.2], [-7.15, 4.17, 23.21], [-7.15, 8.34, 23.21], [-1.46, 6.82, 24.68], [-5.71, 1.48, 24.66], [-2.27, 2.74, 25.36], [-5.15, 5.54, 25.74], [-13.81, 5.08, 27.5], [-0.06, 2.36, 26.73], [-3.62, 8.28, 26.66], [-3.58, 4.04, 27.09], [-5.25, 2.49, 28.42], [-1.95, 5.6, 28.38], [-12.88, 6.73, 6.72], [-8.53, 1.61, 6.71], [-10.54, 1.45, 8.25], [-10.86, 6.89, 8.25], [-14.28, 4.17, 8.36], [-14.27, 0.0, 8.07], [-8.68, 6.92, 9.58], [-12.73, 1.43, 9.57], [-9.23, 2.71, 10.53], [-12.18, 5.64, 10.53], [0.0, 5.67, 11.99], [0.0, 2.68, 11.99], [-10.71, 0.0, 11.99], [-10.71, 4.17, 11.99], [-12.17, 2.72, 13.47], [-9.24, 5.63, 13.47], [-12.81, 6.9, 14.25], [-8.6, 1.45, 14.25], [-10.71, 1.49, 15.73], [-10.71, 6.86, 15.73], [0.0, 4.17, 15.73], [0.0, 0.0, 15.73], [-8.6, 6.9, 17.2], [-12.81, 1.45, 17.2], [-9.24, 2.72, 17.99], [-12.17, 5.63, 17.99], [0.0, 5.67, 19.47], [0.0, 2.68, 19.47], [-10.71, 0.0, 19.47], [-10.71, 4.17, 19.47], [-12.17, 2.72, 20.94], [-9.24, 5.63, 20.94], [-12.81, 6.9, 21.73], [-8.6, 1.45, 21.73], [-10.67, 1.62, 23.22], [-10.69, 6.83, 23.19], [-0.01, 4.19, 23.18], [-0.04, 8.31, 23.2], [-8.58, 6.85, 24.68], [-12.84, 1.53, 24.6], [-9.03, 2.74, 25.65], [-12.16, 5.57, 25.43], [-5.95, 6.31, 28.14], [-7.26, 3.9, 27.39], [-10.73, 0.13, 26.6], [-10.48, 4.39, 26.96], [-12.22, 2.92, 28.36], [-12.89, 7.38, 28.73], [-13.46, 0.86, 53.77], [-2.9, 3.04, 53.77], [-13.46, 5.2, 53.76], [-5.71, 7.2, 52.49], [-1.36, 4.66, 52.48], [-5.2, 3.03, 52.48], [-1.36, 1.41, 52.48], [-5.19, 7.21, 49.88], [-1.63, 5.13, 49.88], [-5.19, 3.04, 49.86], [-1.63, 0.95, 49.88], [-4.02, 0.95, 48.9], [-0.44, 7.21, 48.9], [-4.02, 5.12, 48.9], [-0.44, 3.04, 48.88], [-4.03, 0.95, 46.26], [-0.46, 7.21, 46.26], [-4.03, 5.12, 46.26], [-0.46, 3.04, 46.26], [-2.85, 3.03, 45.29], [-13.56, 0.95, 45.29], [-2.85, 7.21, 45.29], [-13.56, 5.12, 45.29], [-2.84, 3.04, 42.65], [-13.55, 0.95, 42.65], [-2.84, 7.21, 42.65], [-13.55, 5.12, 42.65], [-1.66, 5.12, 41.69], [-5.23, 7.21, 41.69], [-1.66, 0.95, 41.69], [-5.23, 3.03, 41.69], [-1.65, 5.12, 39.05], [-5.22, 7.21, 39.05], [-1.65, 0.95, 39.05], [-5.22, 3.04, 39.05], [-0.47, 7.21, 38.08], [-4.04, 0.95, 38.08], [-0.47, 3.03, 38.08], [-4.04, 5.12, 38.08], [-0.46, 7.21, 35.44], [-4.03, 0.95, 35.44], [-0.46, 3.04, 35.44], [-4.03, 5.12, 35.44], [-13.55, 0.96, 34.58], [-2.84, 3.04, 34.42], [-13.56, 5.11, 34.45], [-2.86, 7.21, 34.46], [-13.52, 1.07, 32.02], [-2.84, 2.99, 31.74], [-13.65, 5.12, 31.81], [-2.98, 7.27, 31.82], [-5.21, 7.12, 30.37], [-1.8, 5.2, 30.83], [-12.47, 7.29, 31.08], [-1.55, 0.89, 30.92], [-0.79, 0.44, 28.49], [-6.32, 5.04, 53.77], [-10.04, 7.21, 53.77], [-6.32, 1.03, 53.76], [-12.85, 3.03, 52.49], [-8.5, 0.49, 52.48], [-12.34, 7.21, 52.48], [-8.5, 5.59, 52.48], [-12.33, 3.04, 49.88], [-8.77, 0.95, 49.88], [-12.33, 7.21, 49.86], [-8.76, 5.13, 49.88], [-11.16, 5.13, 48.9], [-7.58, 3.04, 48.9], [-11.16, 0.95, 48.9], [-7.58, 7.22, 48.88], [-11.17, 5.12, 46.26], [-7.6, 3.04, 46.26], [-11.17, 0.95, 46.26], [-7.6, 7.21, 46.26], [-9.99, 7.21, 45.29], [-6.42, 5.12, 45.29], [-9.99, 3.03, 45.29], [-6.42, 0.95, 45.29], [-9.98, 7.21, 42.65], [-6.41, 5.12, 42.65], [-9.98, 3.04, 42.65], [-6.41, 0.95, 42.65], [-8.8, 0.95, 41.69], [-12.37, 3.03, 41.69], [-8.8, 5.12, 41.69], [-12.37, 7.21, 41.69], [-8.79, 0.95, 39.05], [-12.36, 3.04, 39.05], [-8.79, 5.12, 39.05], [-12.36, 7.21, 39.05], [-7.61, 3.03, 38.08], [-11.18, 5.12, 38.08], [-7.61, 7.21, 38.08], [-11.18, 0.95, 38.08], [-7.6, 3.04, 35.44], [-11.17, 5.12, 35.44], [-7.6, 7.21, 35.44], [-11.17, 0.95, 35.44], [-6.41, 5.12, 34.45], [-9.99, 7.21, 34.53], [-6.41, 0.94, 34.45], [-9.99, 3.05, 34.47], [-6.33, 5.16, 31.81], [-10.04, 7.14, 31.93], [-6.31, 0.78, 31.77], [-9.99, 3.16, 31.79], [-12.38, 3.08, 30.81], [-8.8, 0.95, 31.44], [-5.27, 2.98, 30.86], [-8.71, 5.19, 30.81], [-8.73, 6.08, 28.38]], "relaxed_positions_A": [[-5.74, 6.73, 6.72], [-1.39, 1.61, 6.71], [-3.4, 1.45, 8.25], [-3.73, 6.89, 8.25], [-7.14, 4.17, 8.36], [-7.13, 0.0, 8.07], [-1.54, 6.92, 9.58], [-5.59, 1.43, 9.57], [-2.1, 2.71, 10.53], [-5.04, 5.64, 10.53], [-7.14, 5.67, 11.99], [-7.14, 2.68, 11.99], [-3.57, 0.0, 11.99], [-3.57, 4.17, 11.99], [-5.03, 2.72, 13.47], [-2.1, 5.63, 13.47], [-5.67, 6.9, 14.25], [-1.46, 1.45, 14.25], [-3.57, 1.49, 15.73], [-3.57, 6.86, 15.73], [-7.14, 4.17, 15.73], [-7.14, 0.0, 15.73], [-1.46, 6.9, 17.2], [-5.67, 1.45, 17.2], [-2.1, 2.72, 17.99], [-5.03, 5.63, 17.99], [-7.14, 5.67, 19.47], [-7.14, 2.68, 19.47], [-3.57, 0.0, 19.47], [-3.57, 4.17, 19.47], [-5.03, 2.72, 20.94], [-2.1, 5.63, 20.94], [-5.67, 6.9, 21.73], [-1.46, 1.45, 21.73], [-3.63, 1.47, 23.14], [-3.57, 6.82, 23.2], [-7.14, 4.16, 23.24], [-7.15, 8.34, 23.21], [-1.46, 6.83, 24.67], [-5.71, 1.48, 24.65], [-2.25, 2.73, 25.36], [-5.12, 5.53, 25.72], [-13.85, 5.15, 27.45], [-0.07, 2.44, 26.76], [-3.63, 8.27, 26.69], [-3.58, 4.03, 27.1], [-5.24, 2.48, 28.43], [-1.99, 5.61, 28.38], [-12.88, 6.73, 6.72], [-8.53, 1.61, 6.71], [-10.54, 1.45, 8.25], [-10.86, 6.89, 8.25], [-14.28, 4.17, 8.36], [-14.27, 0.0, 8.07], [-8.68, 6.92, 9.58], [-12.73, 1.43, 9.57], [-9.23, 2.71, 10.53], [-12.18, 5.64, 10.53], [0.0, 5.67, 11.99], [0.0, 2.68, 11.99], [-10.71, 0.0, 11.99], [-10.71, 4.17, 11.99], [-12.17, 2.72, 13.47], [-9.24, 5.63, 13.47], [-12.81, 6.9, 14.25], [-8.6, 1.45, 14.25], [-10.71, 1.49, 15.73], [-10.71, 6.86, 15.73], [0.0, 4.17, 15.73], [0.0, 0.0, 15.73], [-8.6, 6.9, 17.2], [-12.81, 1.45, 17.2], [-9.24, 2.72, 17.99], [-12.17, 5.63, 17.99], [0.0, 5.67, 19.47], [0.0, 2.68, 19.47], [-10.71, 0.0, 19.47], [-10.71, 4.17, 19.47], [-12.17, 2.72, 20.94], [-9.24, 5.63, 20.94], [-12.81, 6.9, 21.73], [-8.6, 1.45, 21.73], [-10.67, 1.61, 23.23], [-10.7, 6.82, 23.2], [-0.01, 4.19, 23.2], [-0.03, 8.32, 23.2], [-8.59, 6.84, 24.66], [-12.84, 1.52, 24.6], [-9.03, 2.73, 25.65], [-12.14, 5.55, 25.42], [-5.99, 6.28, 28.14], [-7.27, 3.89, 27.37], [-10.71, 0.13, 26.61], [-10.46, 4.39, 26.99], [-12.22, 2.9, 28.34], [-12.86, 7.36, 28.72], [-13.47, 0.86, 53.76], [-2.91, 3.04, 53.76], [-13.47, 5.2, 53.76], [-5.72, 7.2, 52.48], [-1.37, 4.66, 52.48], [-5.2, 3.03, 52.47], [-1.37, 1.41, 52.47], [-5.2, 7.21, 49.88], [-1.64, 5.13, 49.88], [-5.2, 3.04, 49.85], [-1.63, 0.95, 49.87], [-4.03, 0.95, 48.9], [-0.45, 7.21, 48.9], [-4.03, 5.12, 48.9], [-0.45, 3.04, 48.87], [-4.04, 0.95, 46.25], [-0.47, 7.21, 46.25], [-4.04, 5.12, 46.25], [-0.47, 3.03, 46.25], [-2.86, 3.03, 45.28], [-13.56, 0.94, 45.28], [-2.86, 7.21, 45.28], [-13.56, 5.12, 45.28], [-2.85, 3.03, 42.65], [-13.55, 0.95, 42.65], [-2.85, 7.21, 42.65], [-13.55, 5.12, 42.65], [-1.67, 5.12, 41.68], [-5.24, 7.21, 41.68], [-1.67, 0.94, 41.68], [-5.24, 3.03, 41.68], [-1.66, 5.12, 39.04], [-5.23, 7.21, 39.04], [-1.66, 0.95, 39.04], [-5.23, 3.03, 39.04], [-0.48, 7.21, 38.08], [-4.05, 0.94, 38.08], [-0.48, 3.03, 38.08], [-4.05, 5.12, 38.08], [-0.47, 7.21, 35.44], [-4.04, 0.95, 35.44], [-0.47, 3.03, 35.44], [-4.04, 5.12, 35.44], [-13.56, 0.96, 34.58], [-2.86, 3.03, 34.41], [-13.57, 5.11, 34.45], [-2.87, 7.21, 34.45], [-13.52, 1.06, 32.01], [-2.83, 2.98, 31.73], [-13.65, 5.11, 31.79], [-2.97, 7.27, 31.82], [-5.19, 7.16, 30.34], [-1.81, 5.19, 30.85], [-12.48, 7.28, 31.09], [-1.54, 0.88, 30.89], [-0.76, 0.45, 28.46], [-6.33, 5.03, 53.76], [-10.05, 7.21, 53.76], [-6.33, 1.02, 53.76], [-12.86, 3.03, 52.48], [-8.51, 0.49, 52.48], [-12.34, 7.21, 52.47], [-8.51, 5.58, 52.47], [-12.34, 3.03, 49.88], [-8.78, 0.95, 49.88], [-12.34, 7.21, 49.85], [-8.77, 5.12, 49.87], [-11.17, 5.13, 48.9], [-7.59, 3.04, 48.9], [-11.17, 0.94, 48.9], [-7.59, 7.21, 48.87], [-11.17, 5.12, 46.25], [-7.6, 3.03, 46.25], [-11.17, 0.95, 46.25], [-7.6, 7.21, 46.25], [-10.0, 7.21, 45.28], [-6.43, 5.12, 45.28], [-10.0, 3.03, 45.28], [-6.43, 0.94, 45.28], [-9.98, 7.21, 42.65], [-6.41, 5.12, 42.65], [-9.98, 3.03, 42.65], [-6.41, 0.95, 42.65], [-8.81, 0.94, 41.68], [-12.37, 3.03, 41.68], [-8.81, 5.12, 41.68], [-12.37, 7.21, 41.68], [-8.79, 0.95, 39.04], [-12.36, 3.03, 39.04], [-8.79, 5.12, 39.04], [-12.36, 7.21, 39.04], [-7.62, 3.03, 38.08], [-11.18, 5.12, 38.08], [-7.62, 7.21, 38.08], [-11.18, 0.94, 38.08], [-7.6, 3.03, 35.44], [-11.17, 5.12, 35.44], [-7.6, 7.21, 35.44], [-11.17, 0.95, 35.44], [-6.42, 5.11, 34.44], [-10.0, 7.21, 34.53], [-6.42, 0.94, 34.45], [-9.99, 3.04, 34.47], [-6.31, 5.2, 31.79], [-10.04, 7.12, 31.93], [-6.3, 0.79, 31.77], [-9.99, 3.16, 31.79], [-12.38, 3.07, 30.81], [-8.81, 0.94, 31.44], [-5.27, 3.0, 30.87], [-8.7, 5.18, 30.83], [-8.73, 6.1, 28.4]], "largest_force_eV_per_A": 0.027}, "notes_on_the_results": {"warnings": ["Alone, the slab of GaSb has states deep in its gap, as a face that isn't fully reconstructed does. Its bare levels, the dipole and the work may therefore be far from a real surface's, and so may the line-up where the crystals hardly bond.", "The joined cell has rearranged, moving an atom of Se in Ag₂BaSnSe₄ by 4.0 Å, and another search could end elsewhere.", "The crystals have begun to react or mix, and the values include that. These atoms have lost at least half of their shortest bonds to their own crystal, and are bonded to the other: 1 Ag of Ag₂BaSnSe₄ (from Se to Ga) and 1 Se of Ag₂BaSnSe₄ (from Sn to Ga).", "Alone, the slab of GaSb has rearranged, moving an atom of Sb by 2.4 Å. Its bare levels are that slab's, and the work is measured against it."]}, "run_times": ["structure search with the learned potential PET-MAD and D3 (208 atoms): 528 s on 16 vCPUs (AMD EPYC).", "r²SCAN+rVV10 potentials and edges of a bulk crystal in our DFT code, 2 runs (2 to 8 atoms): 4 to 8 s each on 16 vCPUs (AMD EPYC).", "HSE06 band edges of a bulk crystal in our DFT code, 2 runs (2 to 8 atoms): 8 to 16 s each on 16 vCPUs (AMD EPYC).", "r²SCAN+rVV10 relaxation of a slab in our DFT code, 5 runs (96 to 208 atoms): 136 to 2,216 s each on 16 vCPUs (AMD EPYC).", "r²SCAN+rVV10 single point of a slab in our DFT code, 2 runs (208 atoms): 477 to 488 s each on 60 vCPUs (AMD EPYC, Intel Xeon).", "r²SCAN+rVV10 single point of a slab in our DFT code, 3 runs (96 to 112 atoms): 138 to 250 s each on 16 vCPUs (AMD EPYC, Intel Xeon)."]}